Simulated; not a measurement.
{"material": "perovskite SrTiO₃ with 6 La for Sr and 6 Al for Ti in 8 formula units, with its cations in a quasi-random order, stress-free", "wanted": "its energy against competing phases", "series": ["perovskite SrTiO₃ with n times 1 La for Sr and 1 Al for Ti, with its cations in a quasi-random order, stress-free: the share changes", "perovskite SrTiO₃ with 6 M for Sr and 6 Al for Ti in 8 formula units, with its cations in a quasi-random order, stress-free: M changes", "perovskite ATiO₃ with 6 La for A and 6 Al for Ti in 8 formula units, with its cations in a quasi-random order, stress-free: A changes"], "method": "Plane-wave PAW DFT in VASP 6.6.1 (a patched build, r10), at 0 K and without spin, in a neutral periodic cell, Sr₂La₆Ti₂Al₆O₂₄. It has a cutoff of 600 eV, mostly the GW potentials, a correction for Pulay stress, and 8 k-points, moved a quarter of a step off Γ. Its cations' order is the one in that cell whose pair correlations are nearest to a random alloy's. The learned potential PET-MAD searched for distortions from 34 shaken starts, and PBEsol relaxed its lowest 3 minima and went on from the lowest. As the cell repeats, its remaining Sr and Ti atoms form endless rows of sites under 4 Å apart. Each functional relaxed the atoms and the lattice itself, and went on downhill wherever a vibration at Γ was unstable, alone or with a strain, whose stiffness was taken from the learned potential. So only distortions with this cell's period were tried. Each other phase has its own search and relaxations, in a cell and on a k-mesh of its own. HSE06's energies are for the r²SCAN+rVV10 structures, as PBEsol's on a fine k-mesh plus the hybrid's change from it on a coarse one.", "definitions": "A formula unit is that of the undoped host, SrTiO₃, with its share of any added or missing atoms. Energies have no zero-point or thermal part, and no surfaces. A cell's framework is the bonds of the cations on Ti's sites, up to 1.3 times each one's mean length. The cell counts as its phase while it keeps most of the ideal framework's bonds, gains few others, and keeps roughly its shape, so it may be tilted, distorted, or rebuilt around a dopant. Coordinations are Hoppe's effective ones. Other compounds of these elements, which weren't tried, may lie lower.", "known_errors": ["These energies have no check against measurements for such oxides.", "In four cases, finer k-meshes moved these energies by up to 1.5 meV per formula unit (6% of that difference), and HSE06's by up to 4 meV (1% of that one).", "A doped cell is one arrangement, and not an average over them. So the arrangement, and the cell's shape, can decide the sign of a change, and of a trend with the share.", "The learned potential slightly favours polar forms. Of the first 135 cells that were searched again from another seed, two ended lower, by 1 and 4 meV per formula unit. "], "a_formula_unit_could_split_into": {"perovskite SrTiO₃": 0.25, "perovskite LaAlO₃": 0.75}, "its energy over the compounds into which it could split, in meV per formula unit": {"r²SCAN+rVV10": 50.0, "PBEsol": 38.2, "LDA": 37.0, "HSE06": 44.9, "methods_agree_on_the_sign": "yes"}, "each_phase_in_r²SCAN+rVV10": {"perovskite": {"space_group": "Ama2", "a_b_c_A": [3.814, 3.808, 3.814], "volume_per_formula_unit_A3": 55.38, "mean_bond_A_and_coordination": {"Sr": [2.705, 11.3], "La": [2.644, 11.1], "Al": [1.908, 6.0], "Ti": [1.932, 6.0]}, "framework's_bonds": {"ideal": 48, "lost": 0, "new": 0}, "largest_shift_from_an_ideal_site_A": 0.31, "HSE06_gap_eV": 4.3}, "perovskite SrTiO₃": {"space_group": "Cc", "a_b_c_A": [3.899, 3.899, 3.894], "volume_per_formula_unit_A3": 59.2, "mean_bond_A_and_coordination": {"Sr": [2.743, 11.7], "Ti": [1.949, 5.9]}, "framework's_bonds": {"ideal": 24, "lost": 0, "new": 0}, "largest_shift_from_an_ideal_site_A": 0.13, "HSE06_gap_eV": 3.49}, "perovskite LaAlO₃": {"space_group": "Imma", "a_b_c_A": [3.784, 3.775, 3.784], "volume_per_formula_unit_A3": 54.04, "mean_bond_A_and_coordination": {"La": [2.65, 11.4], "Al": [1.896, 6.0]}, "framework's_bonds": {"ideal": 24, "lost": 0, "new": 0}, "largest_shift_from_an_ideal_site_A": 0.18, "HSE06_gap_eV": 5.15}}, "run_times": ["a search with the learned potential PET-MAD, 3 runs (20 to 40 atoms): 97 to 217 s each on 16 vCPUs (AMD EPYC).", "PBEsol relaxation in VASP, 4 runs (40 atoms): 338 to 427 s each on 32 vCPUs (AMD EPYC).", "PBEsol forces on displaced atoms in VASP, 4 runs (40 atoms): 1,141 to 2,227 s each on 32 vCPUs (AMD EPYC, Intel Xeon).", "r²SCAN+rVV10 relaxation in VASP (40 atoms): 1,417 s on 32 vCPUs (AMD EPYC).", "PBEsol permittivity and Born charges by perturbation theory in VASP, 2 runs (40 atoms): 1,243 to 1,579 s each on 32 vCPUs (AMD EPYC).", "r²SCAN+rVV10 forces on displaced atoms in VASP, 3 runs (40 atoms): 857 to 1,202 s each on 32 vCPUs (AMD EPYC, Intel Xeon).", "r²SCAN+rVV10 relaxation under constant forces in VASP (40 atoms): 1,325 s on 32 vCPUs (AMD EPYC).", "r²SCAN+rVV10 levels on a fine mesh in VASP (40 atoms): 851 s on 32 vCPUs (AMD EPYC).", "PBEsol relaxation under constant forces in VASP (40 atoms): 425 s on 32 vCPUs (AMD EPYC).", "PBEsol levels on a fine mesh in VASP, 2 runs (40 atoms): 435 to 480 s each on 32 vCPUs (AMD EPYC).", "LDA relaxation in VASP (40 atoms): 500 s on 32 vCPUs (AMD EPYC).", "LDA forces on displaced atoms in VASP (40 atoms): 1,169 s on 32 vCPUs (AMD EPYC).", "LDA permittivity and Born charges by perturbation theory in VASP (40 atoms): 999 s on 32 vCPUs (AMD EPYC).", "LDA relaxation under constant forces in VASP (40 atoms): 309 s on 32 vCPUs (AMD EPYC).", "LDA levels on a fine mesh in VASP (40 atoms): 476 s on 32 vCPUs (AMD EPYC).", "HSE06 single point in VASP, 3 runs (20 to 40 atoms): 255 to 690 s each on 32 vCPUs (AMD EPYC).", "dielectric-dependent hybrid single point in VASP (40 atoms): 832 s on 32 vCPUs (AMD EPYC).", "PBEsol relaxation in VASP, 6 runs (20 atoms): 97 to 380 s each on 16 vCPUs (AMD EPYC, Intel Xeon).", "PBEsol forces on displaced atoms in VASP, 4 runs (20 atoms): 868 to 1,289 s each on 16 vCPUs (AMD EPYC, Intel Xeon).", "r²SCAN+rVV10 relaxation in VASP, 3 runs (20 atoms): 293 to 1,237 s each on 16 vCPUs (AMD EPYC).", "PBEsol permittivity and Born charges by perturbation theory in VASP, 2 runs (20 atoms): 805 to 1,308 s each on 16 vCPUs (AMD EPYC).", "r²SCAN+rVV10 forces on displaced atoms in VASP, 5 runs (20 atoms): 537 to 840 s each on 16 vCPUs (AMD EPYC).", "LDA relaxation in VASP, 2 runs (20 atoms): 229 to 856 s each on 16 vCPUs (AMD EPYC).", "LDA forces on displaced atoms in VASP, 3 runs (20 atoms): 135 to 360 s each on 16 vCPUs (AMD EPYC).", "PBEsol levels on a fine mesh in VASP, 2 runs (20 atoms): 130 to 176 s each on 16 vCPUs (AMD EPYC)."]}